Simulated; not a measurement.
{"formula": "ScSnF7", "space_group": "P2_1", "property": "phonon spectrum", "method": {"name": "harmonic phonons by finite displacements in r²SCAN", "program": "Our DFT code for the forces and phonopy 4.13 for the interpolation, with our own scripts for the force constants and sums", "known_error": "In our tests of r²SCAN, 11 of 136 crystals with a measured structure had an imaginary mode, and in 7 crystals whose lowest mode was at 20i to 73i cm⁻¹, VASP's lay within 9 cm⁻¹ of it."}, "notes": ["The force constants are from frozen waves at 8 distinct wavevectors, on a superlattice that is at least 10 Å across.", "The LO–TO splitting is from Born charges and ε∞ found by perturbation theory in our DFT code with r²SCAN.", "The optical frequencies at Γ are without the shift of the longitudinal modes.", "The zone's boundary is listed only where a wave doubles the cell.", "The dispersion's lines are in the reciprocal axes of the conventional cell, and run from Γ up to the wave that doubles the primitive cell. A point with * is interpolated, which is least sure for the lowest branches, and can make a real mode imaginary. At ζ = 0 the longitudinal modes have their shift for that direction.", "A negative frequency is an imaginary one.", "Wavevectors q are in the reciprocal axes of the conventional cell.", "The values leave out spin–orbit coupling.", "The remaining notes are on the crystal's structure and ground state.", "The gap of a halide in r²SCAN is typically 25 to 35% too narrow, by our tests."], "caution": "Some of these results are doubtful; see the notes after them.", "structure": {"cell": {"a": 5.666, "b": 5.449, "c": 7.939, "beta": 104.25}, "sites": [["Sc", "2a", 0.1457, 0, 0.1868], ["Sn", "2a", 0.3229, -0.0012, 0.7289], ["F", "2a", 0.0205, 0.2567, 1.0009], ["F", "2a", 0.0421, 0.7745, 0.7009], ["F", "2a", 0.1199, 0.2972, 0.7126], ["F", "2a", 0.2743, 0.9902, 0.4772], ["F", "2a", 0.3831, 0.9777, 0.9811], ["F", "2a", 0.3828, 0.7041, 0.2529], ["F", "2a", 0.4529, 0.2168, 0.2626]], "relaxed_in": "r²SCAN", "starting_structure": "a guess, made by putting other elements into another crystal's structure, and relaxing or resizing it with learned potentials"}, "values": {"has_imaginary_modes": true, "most_imaginary_frequency_cm-1": -32, "most_imaginary_at": "q = (1/2, 0, 1/2)", "highest_frequency_cm-1": 668, "optical_frequencies_at_gamma_cm-1": [40, 68, 72, 81, 93, 109, 136, 150, 152, 158, 159, 166, 175, 184, 189, 190, 196, 216, 220, 225, 228, 232, 235, 240, 256, 258, 264, 278, 282, 287, 307, 318, 330, 336, 365, 373, 382, 421, 461, 462, 467, 470, 538, 540, 548, 551, 581, 588, 598, 630, 650], "highest_longitudinal_frequency_at_gamma_cm-1": 665, "frequencies_at_zone_boundary_cm-1": {"q = (1/2, 0, 1/2)": [-32, 76, 94, 94, 98, 99, 105, 107, 123, 130, 138, 142, 150, 154, 166, 184, 188, 194, 200, 211, 212, 223, 227, 228, 237, 248, 255, 256, 266, 267, 269, 279, 282, 319, 323, 340, 340, 351, 371, 379, 419, 469, 473, 479, 490, 497, 535, 535, 554, 559, 621, 638, 664, 668], "q = (1/2, 0, 0)": [-29, 54, 83, 84, 94, 94, 101, 104, 130, 133, 137, 152, 158, 166, 175, 180, 187, 196, 198, 204, 207, 208, 224, 227, 241, 246, 246, 256, 275, 276, 278, 286, 288, 299, 327, 340, 343, 353, 370, 373, 418, 465, 473, 477, 487, 487, 536, 536, 581, 583, 623, 632, 655, 657], "q = (0, 0, 1/2)": [30, 53, 54, 61, 66, 72, 87, 97, 114, 123, 126, 141, 153, 162, 167, 184, 185, 193, 198, 202, 208, 213, 216, 221, 245, 246, 254, 262, 263, 272, 280, 287, 301, 320, 327, 333, 349, 361, 373, 388, 424, 464, 466, 470, 520, 527, 539, 541, 551, 551, 616, 634, 655, 661], "q = (1/2, 1/2, 0)": [71, 71, 78, 78, 100, 100, 111, 111, 136, 136, 153, 153, 162, 162, 176, 176, 186, 186, 202, 202, 209, 209, 215, 215, 220, 220, 229, 229, 247, 247, 292, 292, 312, 312, 332, 332, 354, 354, 395, 395, 440, 440, 471, 471, 539, 539, 548, 548, 580, 580, 598, 598, 628, 628], "q = (1/2, 1/2, 1/2)": [71, 71, 95, 95, 106, 106, 121, 121, 136, 136, 148, 148, 160, 160, 170, 170, 181, 181, 194, 194, 205, 205, 213, 213, 225, 225, 249, 249, 266, 266, 273, 273, 292, 292, 346, 346, 357, 357, 392, 392, 441, 441, 484, 484, 534, 534, 540, 540, 551, 551, 615, 615, 637, 637], "q = (0, 1/2, 1/2)": [78, 78, 98, 98, 119, 119, 126, 126, 142, 142, 149, 149, 154, 154, 175, 175, 184, 184, 200, 200, 209, 209, 225, 225, 233, 233, 247, 247, 270, 270, 277, 277, 290, 290, 312, 312, 357, 357, 394, 394, 451, 451, 481, 481, 493, 493, 536, 536, 554, 554, 625, 625, 666, 666], "q = (0, 1/2, 0)": [86, 86, 100, 100, 111, 111, 129, 129, 137, 137, 149, 149, 157, 157, 170, 170, 188, 188, 199, 199, 207, 207, 220, 220, 236, 236, 243, 243, 262, 262, 282, 282, 296, 296, 331, 331, 351, 351, 381, 381, 451, 451, 471, 471, 490, 490, 537, 537, 582, 582, 628, 628, 653, 653]}, "dispersion_cm-1": {"(ζ, 0, 0)": {"ζ = 0": [0, 0, 0, 40, 68, 72, 81, 93, 109, 136, 152, 154, 158, 162, 166, 177, 184, 189, 190, 199, 218, 220, 225, 232, 235, 236, 255, 258, 264, 272, 282, 287, 295, 307, 330, 336, 351, 365, 375, 382, 421, 461, 464, 467, 473, 538, 540, 548, 581, 588, 597, 628, 650, 661], "ζ = 1/4*": [-25, 34, 57, 65, 84, 96, 101, 108, 110, 118, 136, 153, 153, 171, 175, 179, 183, 185, 198, 206, 207, 220, 228, 234, 237, 244, 255, 257, 263, 266, 278, 287, 296, 300, 330, 339, 349, 358, 371, 380, 419, 464, 467, 471, 475, 520, 536, 539, 581, 586, 612, 633, 651, 659], "ζ = 3/8*": [-30, 49, 75, 84, 90, 96, 102, 106, 118, 132, 135, 150, 155, 170, 175, 179, 186, 191, 198, 204, 206, 215, 226, 231, 237, 244, 251, 258, 269, 273, 276, 285, 291, 300, 328, 341, 345, 353, 370, 376, 418, 465, 471, 475, 478, 502, 535, 537, 581, 584, 619, 634, 653, 658], "ζ = 1/2": [-29, 54, 83, 84, 94, 94, 101, 104, 130, 133, 137, 152, 158, 166, 175, 180, 187, 196, 198, 204, 207, 208, 224, 227, 241, 246, 246, 256, 275, 276, 278, 286, 288, 299, 327, 340, 343, 353, 370, 373, 418, 465, 473, 477, 487, 487, 536, 536, 581, 583, 623, 632, 655, 657]}, "(0, ζ, 0)": {"ζ = 0": [0, 0, 0, 40, 68, 72, 82, 93, 109, 136, 150, 153, 159, 159, 167, 175, 184, 190, 190, 196, 216, 225, 228, 229, 235, 240, 256, 258, 264, 271, 278, 283, 304, 307, 318, 336, 344, 365, 373, 382, 446, 461, 462, 467, 470, 538, 547, 551, 581, 588, 598, 630, 648, 665], "ζ = 1/4*": [47, 61, 67, 86, 87, 92, 112, 118, 122, 133, 144, 150, 155, 165, 171, 172, 180, 184, 195, 199, 213, 219, 223, 227, 232, 244, 249, 258, 267, 267, 278, 279, 301, 312, 315, 328, 347, 361, 378, 382, 447, 459, 460, 475, 478, 510, 542, 546, 581, 585, 612, 638, 642, 663], "ζ = 1/2": [86, 86, 100, 100, 111, 111, 129, 129, 137, 137, 149, 149, 157, 157, 170, 170, 188, 188, 199, 199, 207, 207, 220, 220, 236, 236, 243, 243, 262, 262, 282, 282, 296, 296, 331, 331, 351, 351, 381, 381, 451, 451, 471, 471, 490, 490, 537, 537, 582, 582, 628, 628, 653, 653]}, "(0, 0, ζ)": {"ζ = 0": [0, 0, 0, 40, 68, 74, 81, 93, 109, 136, 152, 152, 158, 166, 169, 176, 184, 189, 190, 196, 216, 220, 225, 228, 232, 235, 249, 258, 264, 277, 282, 287, 304, 317, 330, 336, 344, 365, 374, 382, 421, 461, 466, 467, 491, 538, 540, 548, 553, 588, 597, 630, 650, 664], "ζ = 1/4*": [22, 32, 43, 53, 68, 73, 81, 93, 110, 123, 141, 150, 160, 163, 170, 178, 186, 192, 194, 198, 203, 216, 223, 226, 236, 248, 251, 258, 264, 272, 282, 287, 303, 318, 329, 333, 348, 363, 374, 385, 423, 463, 466, 468, 498, 538, 540, 548, 552, 563, 608, 639, 647, 664], "ζ = 1/2": [30, 53, 54, 61, 66, 72, 87, 97, 114, 123, 126, 141, 153, 162, 167, 184, 185, 193, 198, 202, 208, 213, 216, 221, 245, 246, 254, 262, 263, 272, 280, 287, 301, 320, 327, 333, 349, 361, 373, 388, 424, 464, 466, 470, 520, 527, 539, 541, 551, 551, 616, 634, 655, 661]}}, "density_of_states": {"bin_width_cm-1": 40, "percent_of_modes": [1, 4, 10, 10, 11, 12, 10, 6, 6, 5, 1, 5, 4, 6, 2, 4, 3], "percent_imaginary": 0.2}, "mean_frequency_cm-1": null, "zero_point_energy_meV_per_atom": null, "vibrational_entropy_J_per_K_mol_atoms": null, "isochoric_heat_capacity_J_per_K_mol_atoms": null}, "ground_state": {"method": "r²SCAN", "program": "our DFT code", "energy_above_hull_meV_per_atom": 5, "magnetic_order": "none"}, "notes_on_the_results": {"notes": ["There are imaginary modes at 2 of the 8 wavevectors that were calculated. The lowest calculated mode is 32i cm⁻¹ at q = (1/2, 0, 1/2). It has 95% of its kinetic energy on F. F moves furthest. So the crystal would distort at 0 K, unless zero-point motion prevents it. Heat can make such a structure stable, which harmonic phonons can't show.", "The sums over the modes don't count as values, since they need every mode to be real. With every imaginary mode, which is 0.2% of all, taken as a real one of the same size, the sums over the zone give a mean frequency of 296 cm⁻¹, a zero-point energy of 55.0 meV per atom, and at 298 K an entropy of 23.2 and a heat capacity of 20.5 J/(K·mol of atoms). The lowest gap in the spectrum runs from 397 to 418 cm⁻¹.", "The remaining notes are on the crystal's structure and ground state.", "The crystal lies 5 meV per atom above another structure of this formula, one built by analogy with a form of SmSnF₇, in space group P2_1/c."]}, "run_times": {"this_property": ["Our DFT code, r²SCAN single point, 55 runs (18 atoms, 64 k-points): 20 to 28 s each on 4 vCPUs (AMD EPYC), summing to 23 min.", "Our DFT code, r²SCAN single point, 189 runs (36 atoms, 32 k-points): 12 to 36 s each on 16 vCPUs, summing to 60 min.", "Our DFT code, r²SCAN DFPT permittivity and Born charges with their ground state (18 atoms, 36 k-points, further k-points of its own for the field's response): 12 s on 16 vCPUs (AMD EPYC).", "phonopy, phonon spectrum and thermal properties from given force constants (18 atoms): 5 s on 4 vCPUs (AMD EPYC).", "phonopy, phonon density of states from given force constants (18 atoms): 3 s on 4 vCPUs (AMD EPYC).", "phonopy, phonon dispersion from given force constants (18 atoms): 1 s on 4 vCPUs (AMD EPYC).", "Together these used 18 vCPU-hours."]}}